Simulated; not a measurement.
{"material": "P4₂/mnm MgF₂(100) on I4/mmm SrO₂(001)", "family": "junctions of semiconductors and insulators", "design": {"substrate": "SrO2", "film": "MgF2", "fit": 1}, "method": "One abrupt interface between two stoichiometric slabs in vacuum, at 0 K, with the film strained to the substrate. Indices are on the axes of each space group's standard setting. Each crystal was relaxed beforehand in r²SCAN+rVV10 in VASP. The learned potential PET-MAD ranked its faces and endings, and with D3 chose the arrangement, and but for magnetic metals and some other magnets set the film's thinning and inner displacements and each slab's far face, which DFT holds as they are. r²SCAN+rVV10 in our DFT code (PAW, 480 eV, dipole correction) relaxed up to 6 Å on each side of the interface, and the same atoms of each slab alone, for up to three pairs of endings. The values are those of the pair with the highest work of separation less the cost of its two cuts, which is the potential's less what the bare slabs gain in DFT. Band edges are those of the unstrained bulk crystals in HSE06, plus any spin–orbit shift from r²SCAN in VASP, lined up by the atoms' potentials in each slab's middle, and followed to the interface along any field there.", "check_against_measurements": {"summary": "The valence offsets were compared with published measurements on 103 pairs, whatever face was measured, and the conduction offsets on 40, many of them derived from measured gaps. They were 0.91 and 0.93 eV off (root mean square). Half of the valence offsets were within 0.38 eV, but 19 missed by over 1 eV, and the worst by 3.9 eV. Sorted afterwards, those with a face that is said to be made neutral by a partly filled plane, or with a warning of a field, did no better than predicting no change, and those with a gap of over 6 eV were about 1.2 eV off. The work and the dipole are unchecked. About a fifth of the library was added after this comparison: most of its magnets, ordered alloys and semimetals, every crystal of over 24 atoms, and those with Pr, Nd or a noble gas.", "properties": {"valence offset": {"bar": "missed, with a mean error in a change of 0.92 eV, against a bar of 0.35 and 1.76 for predicting no change", "least_change_taken_as_resolved": "0.95 eV"}, "conduction offset": {"bar": "missed, with a mean error in a change of 0.70 eV, against a bar of 0.35 and 1.42 for predicting no change", "least_change_taken_as_resolved": "0.95 eV"}}}, "known_limit": "Our DFT code often warns that a k-mesh, which is shifted off Γ, lacks the crystal's symmetry. For 107 bulk crystals with that warning, the HSE06 gaps were within 0.1 eV of VASP's. Its effect on the slabs is untested.", "warnings": ["Nothing tests whether the two crystals would react, or whether this interface could be grown. Other faces, endings or oxygen contents can give very different values."], "substrate": {"formula": "SrO2", "space_group": "I4/mmm", "lattice_lengths_A": [3.532, 3.532, 6.64], "face": "(001)", "cells_in_the_ending": 1, "outer_planes_before_relaxing": "O, Sr at 0.7 Å, O at 1.5 Å", "hse06_gap_eV": 4.7, "r2scan_rvv10_gap_without_spin_orbit_coupling_eV": 3.46, "spin_orbit_coupling_included": true, "bare_ionisation_energy_eV": 5.97, "bare_electron_affinity_eV": 1.27}, "film": {"formula": "MgF2", "space_group": "P4_2/mnm", "lattice_lengths_A": [4.586, 4.586, 3.027], "face": "(100)", "cells_in_the_ending": 1, "outer_planes_before_relaxing": "F, Mg at 0.9 Å, F at 1.8 Å, F at 2.3 Å", "note": "The lattice lengths are the unstrained crystal's, and the bare levels the strained film's.", "hse06_gap_eV": 9.63, "r2scan_rvv10_gap_without_spin_orbit_coupling_eV": 8.14, "spin_orbit_coupling_included": false, "bare_ionisation_energy_eV": 11.45, "bare_electron_affinity_eV": 1.82}, "fit": "5 cells of MgF₂(100) on 6 of SrO₂(001), with [012] along [120], in 74.8 Å² and 228 atoms; the film is strained by +4.4% and +3.3% in the plane and −4.0% along its normal", "values": {"valence_offset_eV": -5.4, "conduction_offset_eV": -0.48, "work_of_separation_J_per_m2": 0.25, "shortest_distance_across_A": 2.48, "interface_dipole_eV": 0.07, "alignment": "staggered (type II), with the lower conduction edge in MgF₂ and the higher valence edge in SrO₂"}, "standard_errors": {}, "definitions": {"valence_offset_eV": "The film's valence edge less the substrate's.", "conduction_offset_eV": "The film's conduction edge less the substrate's.", "work_of_separation_J_per_m2": "The energy to part the interface into two relaxed slabs, with the film still strained.", "shortest_distance_across_A": "The shortest distance between an atom of the substrate and one of the film.", "interface_dipole_eV": "How far joining raises the film's levels against the substrate's, from where a common vacuum level puts them."}, "search": ["the learned potential PET-MAD, with D3's dispersion, relaxed 32 placings, and has a work of separation of 0.29 J/m² for this one", "SrO₂ ends, before relaxing and in one cell of its face, in O, Sr at 0.7 Å, O at 1.5 Å", "MgF₂ ends, before relaxing and in one cell of its face, in F, Mg at 0.9 Å, F at 1.8 Å, F at 2.3 Å"], "other_endings": [], "bonding": "shortest distance across 2.48 Å (F–O, the film's atom first); contacts within 1.17 times their covalent radii and 0.7 Å of both atoms' shortest: F–Sr 4.0 per nm² at 2.86–2.94 Å", "structure": {"cell_A": [[3.532, 7.063, 0.0], [-7.063, 7.063, 0.0], [0.0, 0.0, 51.2]], "symbols": "O Sr O O Sr O O Sr O O Sr O O Sr O O Sr O O Sr O O Sr O O Sr O O Sr O O Sr O O Sr O O Sr O O Sr O O Sr O O Sr O O Sr O O Sr O O Sr O O Sr O O Sr O O Sr O O Sr O O Sr O O Sr O O Sr O O Sr O O Sr O O Sr O O Sr O O Sr O O Sr O O Sr O O Sr O O Sr O O Sr O F Mg F F Mg F F Mg F F Mg F F Mg F F Mg F F Mg F F Mg F F Mg F F Mg F F Mg F F Mg F F Mg F F Mg F F Mg F F Mg F F Mg F F Mg F F Mg F F Mg F F Mg F F Mg F F Mg F F Mg F F Mg F F Mg F F Mg F F Mg F F Mg F F Mg F F Mg F F Mg F F Mg F F Mg F F Mg F F Mg F F Mg F F Mg F F Mg F F Mg F", "substrate_atoms": 108, "positions_from_the_learned_potential_A": [[-0.0, 7.06, 6.73], [-1.77, 5.29, 7.53], [-0.0, 7.06, 8.24], [-1.78, 5.3, 10.08], [-0.0, 10.6, 10.83], [-1.77, 5.3, 11.57], [-3.53, 3.53, 13.4], [-1.77, 5.3, 14.14], [-3.53, 3.53, 14.89], [-1.77, 5.3, 16.72], [-3.53, 3.53, 17.46], [-1.77, 5.3, 18.21], [-3.53, 3.53, 20.04], [-1.77, 5.29, 20.79], [-3.53, 3.53, 21.53], [-1.75, 5.33, 23.28], [-3.52, 3.55, 24.21], [-1.8, 5.3, 24.77], [-0.0, 10.59, 6.73], [-1.77, 8.82, 7.53], [-0.0, 10.59, 8.24], [-1.78, 8.83, 10.08], [-3.54, 7.06, 10.83], [-1.77, 8.83, 11.57], [-3.53, 7.06, 13.4], [-1.77, 8.83, 14.14], [-3.53, 7.06, 14.89], [-1.77, 8.83, 16.72], [-3.53, 7.06, 17.46], [-1.77, 8.83, 18.21], [-3.53, 7.06, 20.04], [-1.75, 8.83, 20.81], [-3.54, 7.06, 21.52], [-1.74, 8.8, 23.36], [-3.55, 7.09, 24.01], [-1.73, 8.77, 24.86], [-3.54, 7.06, 6.73], [-1.77, 12.35, 7.53], [-3.53, 7.06, 8.24], [-1.78, 12.37, 10.08], [-3.54, 10.6, 10.83], [-1.77, 12.36, 11.57], [-3.53, 10.6, 13.4], [-1.77, 12.36, 14.14], [-3.53, 10.6, 14.89], [-1.77, 12.36, 16.72], [-3.53, 10.6, 17.46], [-1.77, 12.36, 18.21], [-3.53, 10.6, 20.04], [-1.77, 12.36, 20.81], [-3.52, 10.59, 21.53], [-5.29, 5.3, 23.42], [-3.48, 10.58, 24.16], [-5.29, 5.36, 24.93], [-3.54, 10.59, 6.73], [-5.3, 8.82, 7.53], [-3.53, 10.59, 8.24], [-5.31, 8.83, 10.08], [3.53, 7.06, 10.83], [-5.3, 8.83, 11.57], [0.0, 0.0, 13.4], [-5.3, 8.83, 14.14], [0.0, 0.0, 14.89], [-5.3, 8.83, 16.72], [0.0, 0.0, 17.46], [-5.3, 8.83, 18.21], [0.0, 0.0, 20.04], [-5.3, 8.83, 20.8], [-7.06, 7.06, 21.53], [-5.34, 8.85, 23.31], [3.5, 7.07, 24.26], [-5.29, 8.85, 24.81], [3.53, 7.06, 6.73], [1.76, 5.29, 7.53], [-3.53, 14.12, 8.24], [1.76, 5.3, 10.08], [-0.0, 3.53, 10.83], [1.77, 5.3, 11.57], [0.0, 3.53, 13.4], [1.77, 5.3, 14.14], [0.0, 3.53, 14.89], [1.77, 5.3, 16.72], [0.0, 3.53, 17.46], [1.77, 5.3, 18.21], [0.0, 3.53, 20.04], [1.78, 5.3, 20.81], [-0.0, 3.53, 21.52], [1.82, 5.28, 23.38], [0.01, 3.54, 24.02], [1.78, 5.23, 24.89], [-0.0, 3.52, 6.73], [1.76, 8.82, 7.53], [-0.0, 3.53, 8.24], [1.76, 8.83, 10.08], [-0.0, 7.06, 10.83], [1.77, 8.83, 11.57], [0.0, 7.06, 13.4], [1.77, 8.83, 14.14], [0.0, 7.06, 14.89], [1.77, 8.83, 16.72], [0.0, 7.06, 17.46], [1.77, 8.83, 18.21], [0.0, 7.06, 20.04], [1.76, 8.82, 20.81], [0.02, 7.05, 21.53], [1.73, 8.84, 23.43], [-0.0, 7.02, 24.14], [-1.75, 1.79, 24.94], [-2.65, 7.4, 44.47], [-4.3, 7.18, 43.51], [-3.37, 8.85, 42.65], [-3.69, 5.96, 42.13], [-1.86, 5.84, 41.25], [-4.99, 8.55, 40.36], [-2.52, 7.15, 39.92], [-4.34, 7.25, 39.03], [-3.33, 8.77, 38.15], [-3.68, 5.95, 37.7], [-1.86, 5.84, 36.82], [-4.99, 8.56, 35.94], [-2.52, 7.15, 35.5], [-4.34, 7.25, 34.62], [-3.33, 8.77, 33.74], [-3.68, 5.95, 33.3], [-1.86, 5.84, 32.42], [-4.99, 8.57, 31.51], [-2.51, 7.12, 31.07], [-4.32, 7.24, 30.21], [-3.29, 8.8, 29.36], [-3.73, 6.05, 28.73], [-1.85, 5.79, 27.88], [-4.99, 8.59, 27.26], [-4.77, 11.64, 44.47], [0.64, 4.36, 43.51], [1.58, 6.02, 42.65], [1.25, 3.13, 42.13], [-3.98, 10.07, 41.25], [-0.04, 5.73, 40.36], [-4.64, 11.39, 39.92], [0.61, 4.43, 39.03], [1.61, 5.95, 38.15], [1.26, 3.12, 37.7], [-3.98, 10.08, 36.82], [-0.04, 5.74, 35.94], [-4.63, 11.39, 35.5], [0.61, 4.43, 34.62], [1.61, 5.95, 33.74], [1.26, 3.12, 33.3], [-3.98, 10.08, 32.42], [-0.05, 5.75, 31.5], [-4.66, 11.36, 31.07], [0.59, 4.44, 30.19], [1.61, 5.95, 29.29], [1.18, 3.25, 28.74], [-3.99, 10.03, 28.06], [-0.2, 6.19, 26.86], [0.18, 8.81, 44.47], [-1.48, 8.6, 43.51], [-0.54, 10.26, 42.65], [-0.87, 7.37, 42.13], [0.96, 7.25, 41.25], [-2.16, 9.97, 40.36], [0.31, 8.56, 39.92], [-1.51, 8.67, 39.03], [-0.51, 10.19, 38.15], [-0.86, 7.36, 37.7], [0.96, 7.25, 36.82], [-2.16, 9.97, 35.94], [0.31, 8.56, 35.5], [-1.51, 8.67, 34.62], [-0.51, 10.19, 33.74], [-0.86, 7.36, 33.3], [0.96, 7.25, 32.42], [-2.15, 9.98, 31.52], [0.34, 8.55, 31.04], [-1.49, 8.65, 30.22], [-0.54, 10.18, 29.25], [-0.88, 7.4, 28.82], [1.04, 7.21, 27.94], [-2.5, 10.41, 26.9], [-5.47, 5.99, 44.47], [-3.6, 12.83, 43.51], [-6.19, 7.44, 42.65], [-2.98, 11.61, 42.13], [-1.16, 11.49, 41.25], [2.78, 7.14, 40.36], [-5.34, 5.74, 39.92], [-3.63, 12.9, 39.03], [-6.16, 7.36, 38.15], [-2.98, 11.6, 37.7], [-1.16, 11.49, 36.82], [2.78, 7.15, 35.94], [-5.34, 5.74, 35.5], [-3.63, 12.9, 34.62], [-6.16, 7.36, 33.74], [-2.98, 11.6, 33.3], [-1.16, 11.49, 32.42], [2.77, 7.15, 31.53], [-5.32, 5.72, 31.08], [-3.63, 12.89, 30.26], [-6.19, 7.36, 29.39], [-3.01, 11.66, 28.89], [-1.21, 11.47, 27.94], [2.79, 7.27, 27.02], [-0.53, 3.16, 44.47], [-2.19, 2.95, 43.51], [-1.25, 4.61, 42.65], [-1.57, 1.72, 42.13], [0.25, 1.6, 41.25], [-2.87, 4.32, 40.36], [-0.4, 2.91, 39.92], [-2.22, 3.02, 39.03], [-1.21, 4.53, 38.15], [-1.56, 1.71, 37.7], [0.26, 1.6, 36.82], [-2.87, 4.32, 35.94], [-0.4, 2.91, 35.5], [-2.22, 3.02, 34.62], [-1.21, 4.53, 33.74], [-1.56, 1.71, 33.3], [0.26, 1.6, 32.42], [-2.87, 4.33, 31.49], [-0.4, 2.89, 31.03], [-2.23, 3.03, 30.15], [-1.21, 4.55, 29.23], [-1.6, 1.8, 28.72], [0.32, 1.49, 28.01], [-3.05, 4.48, 26.98]], "relaxed_positions_A": [[-0.0, 7.06, 6.73], [-1.77, 5.29, 7.53], [-0.0, 7.06, 8.24], [-1.78, 5.3, 10.08], [-0.0, 10.6, 10.83], [-1.77, 5.3, 11.57], [-3.53, 3.53, 13.4], [-1.77, 5.3, 14.14], [-3.53, 3.53, 14.89], [-1.77, 5.3, 16.72], [-3.53, 3.53, 17.46], [-1.77, 5.3, 18.21], [-3.53, 3.53, 20.04], [-1.77, 5.3, 20.77], [-3.53, 3.53, 21.53], [-1.76, 5.32, 23.3], [-3.52, 3.54, 24.17], [-1.8, 5.3, 24.79], [-0.0, 10.59, 6.73], [-1.77, 8.82, 7.53], [-0.0, 10.59, 8.24], [-1.78, 8.83, 10.08], [-3.54, 7.06, 10.83], [-1.77, 8.83, 11.57], [-3.53, 7.06, 13.4], [-1.77, 8.83, 14.14], [-3.53, 7.06, 14.89], [-1.77, 8.83, 16.72], [-3.53, 7.06, 17.46], [-1.77, 8.83, 18.21], [-3.53, 7.06, 20.04], [-1.75, 8.83, 20.79], [-3.54, 7.06, 21.52], [-1.73, 8.79, 23.34], [-3.55, 7.08, 23.99], [-1.74, 8.77, 24.84], [-3.54, 7.06, 6.73], [-1.77, 12.35, 7.53], [-3.53, 7.06, 8.24], [-1.78, 12.37, 10.08], [-3.54, 10.6, 10.83], [-1.77, 12.36, 11.57], [-3.53, 10.6, 13.4], [-1.77, 12.36, 14.14], [-3.53, 10.6, 14.89], [-1.77, 12.36, 16.72], [-3.53, 10.6, 17.46], [-1.77, 12.36, 18.21], [-3.53, 10.6, 20.04], [-1.77, 12.36, 20.79], [-3.51, 10.59, 21.53], [-5.28, 5.29, 23.45], [-3.48, 10.57, 24.11], [-5.28, 5.35, 24.95], [-3.54, 10.59, 6.73], [-5.3, 8.82, 7.53], [-3.53, 10.59, 8.24], [-5.31, 8.83, 10.08], [3.53, 7.06, 10.83], [-5.3, 8.83, 11.57], [0.0, 0.0, 13.4], [-5.3, 8.83, 14.14], [0.0, 0.0, 14.89], [-5.3, 8.83, 16.72], [0.0, 0.0, 17.46], [-5.3, 8.83, 18.21], [0.0, 0.0, 20.04], [-5.3, 8.83, 20.78], [-7.06, 7.06, 21.53], [-5.33, 8.85, 23.32], [3.51, 7.06, 24.2], [-5.3, 8.85, 24.82], [3.53, 7.06, 6.73], [1.76, 5.29, 7.53], [-3.53, 14.12, 8.24], [1.76, 5.3, 10.08], [-0.0, 3.53, 10.83], [1.77, 5.3, 11.57], [0.0, 3.53, 13.4], [1.77, 5.3, 14.14], [0.0, 3.53, 14.89], [1.77, 5.3, 16.72], [0.0, 3.53, 17.46], [1.77, 5.3, 18.21], [0.0, 3.53, 20.04], [1.78, 5.3, 20.79], [-0.01, 3.53, 21.52], [1.82, 5.27, 23.37], [0.01, 3.54, 23.98], [1.78, 5.24, 24.87], [-0.0, 3.52, 6.73], [1.76, 8.82, 7.53], [-0.0, 3.53, 8.24], [1.76, 8.83, 10.08], [-0.0, 7.06, 10.83], [1.77, 8.83, 11.57], [0.0, 7.06, 13.4], [1.77, 8.83, 14.14], [0.0, 7.06, 14.89], [1.77, 8.83, 16.72], [0.0, 7.06, 17.46], [1.77, 8.83, 18.21], [0.0, 7.06, 20.04], [1.76, 8.82, 20.79], [0.03, 7.05, 21.53], [1.74, 8.83, 23.45], [-0.0, 7.02, 24.09], [-1.75, 1.78, 24.95], [-2.66, 7.41, 44.38], [-4.32, 7.2, 43.42], [-3.38, 8.86, 42.56], [-3.7, 5.97, 42.04], [-1.88, 5.85, 41.16], [-5.0, 8.57, 40.27], [-2.53, 7.16, 39.83], [-4.35, 7.27, 38.94], [-3.34, 8.79, 38.06], [-3.7, 5.96, 37.61], [-1.88, 5.86, 36.73], [-5.0, 8.58, 35.85], [-2.53, 7.16, 35.41], [-4.35, 7.27, 34.53], [-3.34, 8.79, 33.65], [-3.7, 5.96, 33.21], [-1.88, 5.86, 32.33], [-5.0, 8.57, 31.45], [-2.52, 7.14, 30.99], [-4.34, 7.26, 30.1], [-3.32, 8.84, 29.32], [-3.75, 6.07, 28.64], [-1.85, 5.79, 27.76], [-4.96, 8.56, 27.25], [-4.78, 11.65, 44.38], [0.63, 4.37, 43.42], [1.56, 6.04, 42.56], [1.24, 3.15, 42.04], [-4.0, 10.09, 41.16], [-0.06, 5.74, 40.27], [-4.65, 11.4, 39.83], [0.6, 4.44, 38.94], [1.6, 5.96, 38.06], [1.25, 3.14, 37.61], [-4.0, 10.09, 36.73], [-0.06, 5.75, 35.85], [-4.65, 11.4, 35.41], [0.6, 4.44, 34.53], [1.6, 5.96, 33.65], [1.25, 3.14, 33.21], [-4.0, 10.09, 32.33], [-0.06, 5.75, 31.44], [-4.67, 11.38, 30.99], [0.57, 4.46, 30.09], [1.59, 5.99, 29.24], [1.16, 3.28, 28.64], [-4.0, 10.04, 27.98], [-0.18, 6.15, 26.81], [0.17, 8.83, 44.38], [-1.49, 8.61, 43.42], [-0.56, 10.28, 42.56], [-0.88, 7.38, 42.04], [0.95, 7.26, 41.16], [-2.18, 9.98, 40.27], [0.29, 8.58, 39.83], [-1.52, 8.68, 38.94], [-0.52, 10.2, 38.06], [-0.87, 7.37, 37.61], [0.95, 7.27, 36.73], [-2.17, 9.99, 35.85], [0.3, 8.58, 35.41], [-1.52, 8.68, 34.53], [-0.52, 10.2, 33.65], [-0.87, 7.37, 33.21], [0.95, 7.27, 32.33], [-2.16, 9.98, 31.46], [0.33, 8.57, 30.97], [-1.5, 8.67, 30.12], [-0.56, 10.22, 29.2], [-0.9, 7.44, 28.72], [1.04, 7.22, 27.84], [-2.48, 10.36, 26.87], [-5.48, 6.0, 44.38], [-3.61, 12.85, 43.42], [-6.21, 7.45, 42.56], [-3.0, 11.62, 42.04], [-1.17, 11.5, 41.16], [2.77, 7.16, 40.27], [-5.36, 5.75, 39.83], [-3.64, 12.92, 38.94], [-6.17, 7.37, 38.06], [-2.99, 11.61, 37.61], [-1.17, 11.51, 36.73], [2.77, 7.16, 35.85], [-5.35, 5.75, 35.41], [-3.64, 12.92, 34.53], [-6.17, 7.37, 33.65], [-2.99, 11.61, 33.21], [-1.17, 11.51, 32.33], [2.76, 7.15, 31.47], [-5.33, 5.74, 31.0], [-3.65, 12.92, 30.16], [-6.21, 7.4, 29.35], [-3.03, 11.69, 28.79], [-1.22, 11.48, 27.83], [2.81, 7.24, 26.99], [-0.54, 3.17, 44.38], [-2.2, 2.96, 43.42], [-1.26, 4.62, 42.56], [-1.58, 1.73, 42.04], [0.24, 1.61, 41.16], [-2.88, 4.33, 40.27], [-0.41, 2.93, 39.83], [-2.23, 3.03, 38.94], [-1.22, 4.55, 38.06], [-1.58, 1.72, 37.61], [0.24, 1.62, 36.73], [-2.88, 4.34, 35.85], [-0.41, 2.92, 35.41], [-2.23, 3.03, 34.53], [-1.22, 4.55, 33.65], [-1.58, 1.72, 33.21], [0.24, 1.62, 32.33], [-2.88, 4.33, 31.42], [-0.42, 2.91, 30.95], [-2.25, 3.05, 30.05], [-1.23, 4.59, 29.17], [-1.61, 1.82, 28.64], [0.32, 1.51, 27.92], [-3.03, 4.43, 26.96]], "largest_force_eV_per_A": 0.05}, "run_times": ["structure search with the learned potential PET-MAD and D3 (228 atoms): 380 s on 16 vCPUs (AMD EPYC).", "r²SCAN+rVV10 potentials and edges of a bulk crystal in our DFT code, 2 runs (3 to 6 atoms): 3 to 7 s each on 16 vCPUs (AMD EPYC, Intel Xeon).", "HSE06 band edges of a bulk crystal in our DFT code, 2 runs (3 to 6 atoms): 5 to 8 s each on 16 vCPUs (Intel Xeon).", "r²SCAN+rVV10 relaxation of a slab in our DFT code, 3 runs (108 to 228 atoms): 48 to 1,179 s each on 16 vCPUs (AMD EPYC, Intel Xeon).", "r²SCAN+rVV10 single point of a slab in our DFT code, 3 runs (108 to 228 atoms): 47 to 224 s each on 16 vCPUs (AMD EPYC)."]}